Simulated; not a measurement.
{"property": "cleavage", "host": "Si2N2O", "host_structure": "sinoite", "plane": "(0 1 0)", "series": ["The cleavage of sinoite Si2N2O", "The cleavage of sinoite crystals on (0 1 0)"], "definition": "The work of separation is the energy to part the crystal at a cut, per unit area, and so is the sum of the two new faces' energies. The rigid one moves the two sides apart with no atom relaxed, and the traction is its slope with the opening. The cut is the one with the lowest relaxed work that was found in the plane's own cell, and the lowest work also counts any wider cell that was searched. Griffith's toughness is the stress intensity at which a sharp mode-I crack on this plane releases the lowest work, by anisotropic elasticity in plane strain. It is given as a range over the directions of the crack's front. It leaves out lattice trapping and plastic flow, so a ductile metal's real toughness is far higher. The z axis is the plane's normal, so a slab's upper face is (0 1 0).", "method": "r²SCAN in VASP 6.6.1 (a patched build), on 60 atoms that are 16.5 Å thick, in a cell of 4.85 × 8.88 Å, with about 12.5 Å of vacuum once they're apart. The learned potential PET-MAD ranked 21 cuts of the plane's own cell, and searched the lowest for other forms, in 102 relaxations from shakes and bursts of heat. No wider cell was searched. r²SCAN then relaxed the starts that are listed, and every value and structure here is DFT's. No atom was added or removed, and a reconstruction of a longer period would be missed. Forms in which N or O pairs as in a molecule were left out, where there was any other. Proposed forms in which a layer peels off were left out, since in a metastable crystal they begin another phase. So were clean faces on which the search's heat or hard shakes had put an atom on another element's site, or sunk one metal below another, which takes diffusion. The slab's middle, with 20 of its atoms, was held as in the crystal. The rest was relaxed on 6 k-points, and the energy is on 12 k-points, with Gaussian smearing of 0.07 eV and, where its faces differ, a dipole correction. A relaxation had that only if the slab has a gap and its two vacuum levels differ by over 1 eV. The closed cell has the same points in the plane, and its cut was opened by lengthening its third vector. All values are from plane waves to 600 eV and the PAW datasets Si, N_GW_new and O_GW_new. Stresses were corrected for the basis's Pulay stress. Moments, parallel on each face, were tried on the atoms that lose bonds, in the rigid cut and in any low slab with a gap under 0.6 eV. A magnetic state is given if it's over 4 meV lower, so where moments are just setting in, a traction can be too high by a few per cent of the peak. PBEsol and r²SCAN+rVV10 repeated the key energies, and the traction at r²SCAN's peak, as single points on its structures, strained to their own lattices, but for r²SCAN+rVV10, which is on r²SCAN's. HSE06 repeated the relaxed work on the unstrained structures and 6 k-points, with r²SCAN's change to the finer mesh added. The other functionals had the starting moments of r²SCAN's magnetic states, and tried no others. Bader's charges are from critic2. Neighbours are listed out to 1.98 Å, or to 1.22 times the nearest one's distance if that is more, and gaps are those on the k-mesh. There is no spin–orbit coupling, zero-point motion or temperature.", "known_errors": "On the cases calculated so far, the main method missed its check against published measurements, most of them taken from abstracts or at second hand: Griffith's toughness was off by 31% (0.18 MPa√m) at the median of 37 measured planes of brittle crystals, and too low in 25, and the order was right in 92% of the pairs whose measurements differ by over 30%. The plane of lowest toughness was one that is seen to cleave most readily in 36 of 47 crystals. In a sample of planes, a finer k-mesh or a thicker slab moved the work by under 1%, but by 3% where a face reconstructs deeply. Single points in a second code, our DFT code, on the same structures gave most works within 2%, and all within about 4%. With dispersion a slab still attracts its images: twice the vacuum raised such functionals' works by up to 0.013 J/m², which is 3% of a layered crystal's. A harder search of the wider cells was then added wherever a wider form competes, except in metallic elements, but such a plane may have a still lower one. The traction is that of the cut of the lowest rigid work, and on the learned potential another cut's peak is over 10% lower in 4% of planes.", "rigid_work_of_separation_J_per_m2": {"r2SCAN": 6.26, "PBEsol": 5.89, "r2SCAN+rVV10": 6.54}, "relaxed_work_of_separation_J_per_m2": {"r2SCAN": 4.55, "PBEsol": 4.35, "r2SCAN+rVV10": 4.85, "HSE06": 4.48}, "agreement_on_the_lowest_work": "The methods span 0.5 J/m², or 11% of their mean size.", "peak_traction_GPa": {"r2SCAN": 50.7, "PBEsol": 47.9, "r2SCAN+rVV10": 51.4}, "agreement_on_the_traction": "The methods span 3.5 GPa, or 7% of their mean size.", "opening_at_the_peak_r2SCAN_ang": 0.45, "Griffith_toughness_r2SCAN_MPa_sqrt_m": [1.01, 1.12], "stiffness_along_the_normal_r2SCAN_GPa": 248, "cut": {"bonds_broken_in_the_cell": "4 Si–N of 1.73 Å", "outermost_atoms": "2 N on both faces", "gap_between_its_atomic_planes_ang": 1.37, "bonds_broken_per_nm2": 9.3, "rigid_work_per_broken_bond_r2SCAN_eV": 4.21}, "perfect_crystal_r2SCAN": {"space_group": "Cmc2_1 (36)", "conventional_cell_to_which_the_indices_refer": {"a_ang": 8.882, "b_ang": 5.498, "c_ang": 4.854}, "gap_eV": 5.64, "atoms": [{"element": "N", "neighbours_ang": "3 Si at 1.724", "bader_charge_e": -2.33}, {"element": "Si", "neighbours_ang": "1 O at 1.625, 3 N at 1.724", "bader_charge_e": 3.16}, {"element": "O", "neighbours_ang": "2 Si at 1.625", "bader_charge_e": -1.65}]}, "rigid_opening_r2SCAN": {"columns": ["opening_ang", "energy_J_per_m2", "traction_GPa", "gap_eV"], "rows": ["0 | 0.0 | 0.03 | 5.64", "0.15 | 0.265 | 31.8 | 5.57", "0.3 | 0.866 | 46.3 | 5.43", "0.45 | 1.603 | 50.7 | 5.14", "0.6 | 2.36 | 49.6 | 4.35", "0.8 | 3.297 | 43.6 | 3.33", "1.05 | 4.264 | 33.6 | 2.38", "1.4 | 5.194 | 20.0 | 1.65", "1.9 | 5.84 | 7.58 | 1.44", "2.6 | 6.132 | 2.13 | 1.4", "3.6 | 6.235 | 0.42 | 1.36", "apart | 6.261 | – | 1.41"]}, "starts_on_the_coarser_mesh_r2SCAN": [{"start": "the rigid cut", "work_J_per_m2": 4.55, "ended": "as the one given"}, {"start": "the rigid cut", "cut": {"bonds_broken_in_the_cell": "4 Si–N of 1.72 Å", "outermost_atoms": "1 O on both faces", "gap_between_its_atomic_planes_ang": 0.42}, "work_J_per_m2": 4.91}, {"start": "a shake of the best", "work_J_per_m2": 4.55}], "relaxed_slab_r2SCAN": {"slab_gap_eV": 3.75, "ionisation_energy_of_the_highest_filled_level_which_may_be_a_surface_state_eV": 6.79, "outermost_atoms_of_either_face": [{"element": "O", "depth_ang": 0.0, "moved_outwards_ang": 0.5, "moved_sideways_ang": 0.14, "neighbours_ang": "2 Si at 1.622", "bader_charge_e": -1.63}, {"element": "N", "depth_ang": 0.0, "moved_outwards_ang": 0.02, "moved_sideways_ang": 0.03, "neighbours_ang": "1 Si at 1.598, 1 Si at 1.671", "bader_charge_e": -2.17}, {"element": "Si", "depth_ang": 0.38, "moved_outwards_ang": -0.21, "moved_sideways_ang": 0.23, "neighbours_ang": "1 N at 1.598, 1 O at 1.622, 1 N at 1.687", "bader_charge_e": 2.99}, {"element": "O", "depth_ang": 0.93, "moved_outwards_ang": 0.0, "moved_sideways_ang": 0.18, "neighbours_ang": "2 Si at 1.629", "bader_charge_e": -1.65}, {"element": "Si", "depth_ang": 1.2, "moved_outwards_ang": 0.06, "moved_sideways_ang": 0.04, "neighbours_ang": "1 O at 1.629, 1 N at 1.671, 1 N at 1.747, 1 N at 1.769", "bader_charge_e": 3.15}], "structure": {"cell_ang": [[4.854, 0.0, 0.0], [0.0, 8.882, 0.0], [0.0, 0.0, 27.6]], "atoms_ang": ["N -3.057 2.530 6.232", "N -3.057 -2.530 6.232", "Si -1.568 2.978 6.604", "Si -1.568 -2.978 6.604", "O -0.978 4.441 6.228", "O -3.718 0.000 7.156", "Si -3.778 1.606 7.423", "Si -3.778 7.276 7.423", "N -0.592 2.076 7.644", "N -0.592 6.805 7.644", "N -3.045 6.971 9.004", "N -3.045 1.911 9.004", "Si -1.368 7.307 9.135", "Si -1.368 1.575 9.135", "O -1.063 8.882 9.368", "O -3.548 4.441 9.890", "Si -3.790 6.021 10.230", "Si -3.790 11.742 10.230", "N -0.614 6.389 10.384", "N -0.614 11.374 10.384", "N -3.041 11.385 11.748", "N -3.041 6.378 11.748", "Si -1.367 11.752 11.894", "Si -1.367 6.011 11.894", "O -1.114 13.322 12.229", "O -3.541 8.882 12.651", "Si -3.794 10.451 12.986", "Si -3.794 16.193 12.986", "N -0.614 10.818 13.131", "N -0.614 15.826 13.131", "N -3.041 15.826 14.498", "N -3.041 10.818 14.498", "Si -1.367 16.193 14.643", "Si -1.367 10.451 14.643", "O -1.114 17.763 14.978", "O -3.541 13.322 15.400", "Si -3.794 14.892 15.735", "Si -3.794 20.634 15.735", "N -0.614 15.259 15.880", "N -0.614 20.267 15.880", "N -3.040 20.255 17.244", "N -3.040 15.271 17.244", "Si -1.363 20.623 17.399", "Si -1.363 14.903 17.399", "O -1.121 22.204 17.739", "O -3.490 17.763 18.261", "Si -3.795 19.338 18.493", "Si -3.795 25.070 18.493", "N -0.618 19.674 18.625", "N -0.618 24.734 18.625", "N -3.019 24.568 19.985", "N -3.019 19.839 19.985", "Si -1.352 25.039 20.206", "Si -1.352 19.369 20.206", "O -1.291 26.645 20.473", "O -3.405 22.204 21.401", "Si -3.995 23.667 21.025", "Si -3.995 29.622 21.025", "N -0.630 24.115 21.397", "N -0.630 29.174 21.397"]}}, "run_times": ["r²SCAN relaxation of the crystal, in VASP (10 atoms): 195 s on 32 vCPUs (AMD EPYC).", "a search of cuts and their faces on the learned potential PET-MAD (60 atoms): 954 s on 16 vCPUs (Intel Xeon).", "r²SCAN relaxation of a slab, in VASP, 2 runs (60 atoms): 2,222 to 2,320 s each on 32 vCPUs (AMD EPYC).", "r²SCAN relaxation of a slab, from a shake, in VASP (60 atoms): 1,357 s on 32 vCPUs (AMD EPYC).", "r²SCAN single point of a slab, in VASP, 5 runs (60 atoms): 345 to 1,082 s each on 32 vCPUs (AMD EPYC, Intel Xeon).", "r²SCAN single point of the closed cell, in VASP, 2 runs (60 atoms): 162 to 187 s each on 32 vCPUs (Intel Xeon).", "r²SCAN single point of a partly opened cut, in VASP, 10 runs (60 atoms): 163 to 348 s each on 32 vCPUs (AMD EPYC, Intel Xeon).", "PBEsol relaxation of the crystal, in VASP (10 atoms): 74 s on 32 vCPUs (AMD EPYC).", "PBEsol single point of the closed cell, in VASP (60 atoms): 204 s on 32 vCPUs (AMD EPYC).", "PBEsol single point of a slab, in VASP, 2 runs (60 atoms): 423 to 562 s each on 32 vCPUs (Intel Xeon).", "PBEsol single point of a partly opened cut, in VASP (60 atoms): 204 s on 32 vCPUs (AMD EPYC).", "r²SCAN+rVV10 single point of the closed cell, in VASP (60 atoms): 253 s on 32 vCPUs (Intel Xeon).", "r²SCAN+rVV10 single point of a slab, in VASP, 2 runs (60 atoms): 558 to 637 s each on 32 vCPUs (AMD EPYC).", "r²SCAN+rVV10 single point of a partly opened cut, in VASP (60 atoms): 268 s on 32 vCPUs (AMD EPYC).", "HSE06 single point of the closed cell, in VASP (60 atoms): 1,863 s on 32 vCPUs (AMD EPYC).", "HSE06 single point of a slab, in VASP (60 atoms): 2,273 s on 32 vCPUs (AMD EPYC).", "r²SCAN phonons and stiffness of the unstrained crystal, in VASP (20 atoms): 1,104 s on 32 vCPUs (AMD EPYC)."]}